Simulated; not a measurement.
{"reaction": "WH2Cp2 + NH2 → WHCp2 + NH3", "what": "Abstraction in the gas: NH2 takes H from W.", "abbreviations": {"Cp": "cyclopentadienyl, C5H5"}, "about": "One reaction of two uncharged molecules in the gas. The first is a precursor for atomic layer or chemical vapour deposition, a fragment of one or the product of its earlier exchanges, and the other a co-reactant, etchant, by-product or radical that it may meet. Such reactions run where doses overlap, and are only analogues of those on a surface. The reaction was listed by rule, so the same pair may react faster in another way, and its molecules may never have been made. Each is taken as a monomer, though some, such as BH3 and many of Al's, dimerise. Formulas show which atoms are joined, and no multiple bonds.", "method": {"program": "PySCF 2.15.1, in Gaussian basis sets with density fitting. Elements beyond Kr have scalar-relativistic core potentials, and lighter ones no relativity.", "search": "The learned potential OrbMol-v2 searched each molecule's shapes, conformers and spins. It sought the path from random guesses with the bonds half made, and by drawing the free molecules together, and followed each saddle down on both sides. Isomers of one complex are taken to interconvert freely.", "structures": "The lowest few forms of each molecule and the lowest path's saddles were relaxed in ωB97X-D3(BJ), in def2-TZVP with def2-SVP on C and H. So were that path's intermediates, and the reactants' complex and the deepest one where the potential binds them by over 34 kJ/mol, in one whole spin. That functional also gave the harmonic vibrations (by finite differences), the dipoles, the Mayer bond orders and the Hirshfeld charges, whose free atoms are spherical, spin-restricted Hartree–Fock ones.", "energies": "Single points on those structures in def2-TZVPD, with no counterpoise correction. ωB97M-V is the main method, and each molecule has the spin that is lowest in it. Open shells are unrestricted, and so is a singlet saddle, pair's complex or molecule with a partly filled d shell, where ωB97X-D3(BJ) finds that lower. Those states were tested for stability only in that functional, from which the others start. The d⁰ molecules of Cr, Ru and Os were tested too, unless a doubt says otherwise, but are taken as open shells only where all four functionals prefer that by 8 kJ/mol or more, since exact exchange favours it. Other singlet molecules are restricted and untested. r²SCAN has no exact exchange, and usually puts barriers too low. Spin–orbit coupling is left out, but for the levels of free O, OH and halogen atoms, which are from separate first-order PBE0 runs in our DFT code.", "thermal_terms": "Ideal gases at 1 bar, of rigid rotors with unscaled harmonic vibrations, each in one conformer. The entropy of modes under about 100 cm⁻¹ is damped by Grimme's formula. All the methods share these terms.", "rates": "Transition-state theory from the free reactants over each saddle, with Eckart's tunnelling. That is in series with their meeting, as hard spheres 5 Å across, and with the products' parting, by detailed balance with such a meeting (or for a single product, with its falling apart at kT/h). They're forward rates, in the limit of high pressure, with any complex in a steady state. An error of 10 kJ/mol changes one eightfold at 300 °C. The shared entropies' error can be tenfold too, and isn't in the spread."}, "known_errors": ["Against measurements on small molecules, ωB97M-V missed three of our five marks. Its reaction enthalpies are off by 7 kJ/mol on average (8%) in 27 cases with no transition metal, which passed, and by 20 (24%) in 14 with one, which missed. Its 16 rates of abstraction are off threefold on average, which passed. Its 12 other rates are off twentyfold, and their changes between like cases by 106%, which missed. The worst are its only two of transition metals: Ti(NMe2)4 with NH3 is ten million times too slow, for no known reason, and Fe(CO)4 with H2, which changes spin, 20,000 times too fast. Its 20 activation energies are off by 7 kJ/mol (42%), which missed. In that order CCSD(T), which lacks that Ti case, is off by 6%, 16%, elevenfold, eightfold and 21%. Four more cases have no calculated rate. Nearly all the rates are of silanes and germanes, and none is of Mo, W, Ru, Rh or Ir, nor of an exchange between centres, a silylation, an addition to an oxo or a transfer of O.", "In 47 random cases with a rate, most of them small, a separate search from other random starts gave one over ten times higher in 1 (2%), by 300,000 times, and over ten times lower in 2.", "DFT refines only the potential's lowest saddle for a stage, unless that fails. "], "molecules": {"WH2Cp2": {"spin": "singlet", "reacting_bonds": ["W–H 1.70 Å, order 0.90"], "charges_e": ["W +0.17"], "dipole_D": 1.55, "symmetry_number": 2}, "NH2": {"spin": "doublet", "dipole_D": 1.95, "symmetry_number": 2}, "WHCp2": {"spin": "doublet", "charges_e": ["W +0.20"], "dipole_D": 1.03, "symmetry_number": 2}, "NH3": {"spin": "singlet", "reacting_bonds": ["N–H 1.01 Å, order 1.00"], "charges_e": ["N -0.33"], "dipole_D": 1.7, "symmetry_number": 3}}, "reaction_enthalpy_at_298_K_kJ_mol": {"ωB97M-V": -144.3, "PW6B95-D3(BJ)": -139.0, "PBE0-D3(BJ)": -138.6, "r²SCAN-D4": -129.1, "range": "15.2 kJ/mol, 11% of their mean size", "signs": "agree"}, "of_which_zero_point_kJ_mol": 14.0, "reaction_entropy_at_298_K_J_mol_K": 8.1, "ωB97M-V_reaction_free_energy_at_1_bar_kJ_mol": {"100 °C": -147.1, "200 °C": -147.5, "300 °C": -147.8, "400 °C": -147.9}, "paths": [{"whole_spin": "doublet", "tries": 224, "path": "The lowest found. A lower one may exist.", "stages": [{"imaginary_mode_cm-1": "208i", "enthalpy_over_the_free_reactants_at_298_K_kJ_mol": {"ωB97M-V": -6.4, "PW6B95-D3(BJ)": -11.1, "PBE0-D3(BJ)": -13.5, "r²SCAN-D4": -14.8, "range": "8.4 kJ/mol, 73% of their mean size", "signs": "agree"}, "of_which_zero_point_kJ_mol": 4.9, "entropy_at_298_K_J_mol_K": -118.9, "parting": ["W–H 1.73 Å, order 0.77"], "forming": ["N–H 1.82 Å, order 0.15"], "other_bonds_between_the_two": ["W–N 3.51 Å, order 0.13"], "charge_on_the_first_reactants_atoms_e": 0.07, "spin_on_them": 0.19, "structure_Å": "W 0.00 0.00 0.00; C -0.10 -2.05 -1.11; H 0.74 -2.74 -1.09; C -1.12 -1.96 -0.11; H -1.24 -2.65 0.73; C -1.98 -0.88 -0.49; H -2.90 -0.59 0.03; C -1.48 -0.29 -1.70; H -1.93 0.52 -2.27; C -0.32 -1.03 -2.07; H 0.31 -0.83 -2.94; C 1.15 0.98 1.78; H 2.13 0.64 2.11; C -0.11 0.46 2.21; H -0.26 -0.27 3.00; C -1.12 1.19 1.50; H -2.19 1.09 1.65; C -0.48 2.13 0.62; H -0.97 2.87 -0.02; C 0.92 2.00 0.82; H 1.70 2.55 0.29; H 1.11 0.62 -1.13; H 1.42 -0.95 0.32; N 2.49 -2.30 0.88; H 2.12 -2.16 1.83; H 3.27 -1.63 0.83"}], "lowest_complexes_found": [{"what": "the reactants' complex", "enthalpy_over_the_free_reactants_at_298_K_kJ_mol": {"ωB97M-V": -15.6, "PW6B95-D3(BJ)": -15.4, "PBE0-D3(BJ)": -15.5, "r²SCAN-D4": -13.7, "range": "1.9 kJ/mol, 13% of their mean size", "signs": "agree"}, "entropy_at_298_K_J_mol_K": -108.7, "parting": ["W–H 1.70 Å, order 0.90"], "forming": ["N–H 3.10 Å, order 0.00"], "charge_on_the_first_reactants_atoms_e": 0.03, "spin_on_them": 0.01}]}], "rates": {"°C": [100, 200, 300, 400], "log10_rate_constant_cm3_per_molecule_and_s": {"ωB97M-V": [-11.8, -11.9, -11.9, -11.9], "PW6B95-D3(BJ)": [-11.1, -11.4, -11.5, -11.5], "PBE0-D3(BJ)": [-10.8, -11.1, -11.3, -11.3], "r²SCAN-D4": [-10.6, -11.0, -11.1, -11.2], "range": [1.2, 0.9, 0.8, 0.7]}, "ωB97M-V_log10_chance_per_collision": [-2.6, -2.7, -2.7, -2.8], "ωB97M-V_limited_at_300_°C_by": "a saddle", "ωB97M-V_tunnelling_factor_at_the_highest_saddle": [1.0, 1.0, 1.0, 1.0]}, "doubts": ["An open 5d shell has strong spin–orbit coupling, which is left out, and can move these energies by tens of kJ/mol.", "Some of these results are doubtful; see the notes after them."], "notes_on_the_results": {"doubts": ["Its highest saddle lies below the free reactants in electronic energy, where transition-state theory overstates the rate. No barrier was sought on the way into the complex before it."]}, "run_times": ["search over shapes, conformers and spins, with the learned potential OrbMol-v2, 4 runs (3 to 23 atoms): 9 to 240 s each on 4 vCPUs (AMD EPYC).", "ωB97X-D3(BJ) relaxations and vibrations, and single points in four functionals, in PySCF, 2 runs (22 to 23 atoms): 2,770 to 3,398 s each on 8 vCPUs (AMD EPYC, Intel Xeon).", "ωB97X-D3(BJ) relaxations and vibrations, and single points in four functionals, in PySCF, 2 runs (3 to 4 atoms): 12 to 16 s each on 4 vCPUs (AMD EPYC).", "search for a reaction's path, with the learned potential OrbMol-v2, 2 runs (26 atoms): 836 to 1,141 s each on 16 vCPUs (AMD EPYC, Intel Xeon).", "ωB97X-D3(BJ) saddle search and vibrations, and single points in four functionals, in PySCF (26 atoms): 4,884 s on 8 vCPUs (AMD EPYC).", "ωB97X-D3(BJ) relaxation of a complex, its vibrations, and single points in four functionals, in PySCF (26 atoms): 6,163 s on 8 vCPUs (AMD EPYC)."]}